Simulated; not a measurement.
{"formula": "SrY2PdO6", "space_group": "P2_1/c", "property": "Bader charges", "method": {"name": "r²SCAN, with Bader's analysis of the density", "program": "our DFT code", "known_error": "In our tests on over 100 crystals, our DFT code's and VASP's mean charges of an element differed by 0.01 e in the median, and by about 0.3 e at most, in perchlorates, where our DFT code's match a calculation with all the electrons."}, "notes": ["A Bader charge is not an oxidation state: in a salt it's usually smaller, and in an alloy it also counts how the atoms share the space.", "Our own script averages the atoms' charges, and gives any maximum of the density on a bond between two like atoms of a non-metal or metalloid to those atoms.", "The remaining notes are on the crystal's structure and ground state.", "In our tests on compounds of Rh, Ir, Pd, Pt or Au with oxygen or a halogen, the gap in r²SCAN was typically 30 to 50% narrower than HSE06's, which may itself be too wide."], "caution": "The crystal's structure or ground state is in some doubt; see the notes after the results.", "values": {"mean_charges_e": {"Sr": 1.58, "Y": 2.22, "Pd": 1.49, "O": -1.25}, "mean_basin_volumes_Å3": {"Y": 13.1, "Sr": 16.3, "Pd": 11.1, "O": 13.8}}, "structure": {"cell": {"a": 5.519, "b": 6.004, "c": 9.983, "beta": 124.26}, "sites": [["Y", "4e", 0.2281, 0.0376, 0.7185], ["Sr", "2a", 0, 0, 0], ["Pd", "2d", 0.5, 0, 0.5], ["O", "4e", 0.1488, 0.1225, 0.2888], ["O", "4e", 0.2108, 0.657, 0.0236], ["O", "4e", 0.4576, 0.2397, 0.1198]], "relaxed_in": "r²SCAN", "starting_structure": "a guess, made by putting other elements into a known structure and scaling its cell"}, "ground_state": {"method": "r²SCAN", "program": "our DFT code", "energy_above_hull_meV_per_atom": 120, "magnetic_order": "none"}, "notes_on_the_results": {"notes": ["The remaining notes are on the crystal's structure and ground state.", "The crystal's relaxation moved far from the starting structure."]}, "run_times": {"this_property": ["Our DFT code, r²SCAN single point with Bader charges (20 atoms, 140 k-points): 11 s on 16 vCPUs (AMD EPYC)."]}}